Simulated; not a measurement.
{"formula": "Fr2NaInBr6", "space_group": "Fm-3m", "property": "Bader charges", "method": {"name": "r²SCAN+rVV10, with Bader's analysis of the density", "program": "our DFT code", "known_error": "In our tests on over 100 crystals, our DFT code's and VASP's mean charges of an element differed by 0.01 e in the median, and by about 0.3 e at most, in perchlorates, where our DFT code's match a calculation with all the electrons."}, "notes": ["A Bader charge is not an oxidation state: in a salt it's usually smaller, and in an alloy it also counts how the atoms share the space.", "Our own script averages the atoms' charges, and gives any maximum of the density on a bond between two like atoms of a non-metal or metalloid to those atoms.", "The values leave out spin–orbit coupling.", "The remaining notes are on the crystal's structure and ground state.", "Nearly all the compounds of Fr from which the hull is built are copies of like elements' compounds, so a missing competing phase is likelier than usual.", "The gap of a halide in r²SCAN+rVV10 is typically 25 to 35% too narrow, by our tests.", "With spin–orbit coupling a gap in r²SCAN+rVV10 is usually too narrow, so it needn't be nearer the real one than the gap without."], "values": {"mean_charges_e": {"Fr": 0.87, "Na": 0.87, "In": 1.56, "Br": -0.7}, "mean_basin_volumes_Å3": {"Fr": 43.1, "Na": 9.2, "In": 14.8, "Br": 38.7}}, "structure": {"cell": {"a": 11.105}, "sites": [["Fr", "8c", 0.25, 0.25, 0.25], ["Na", "4a", 0, 0, 0], ["In", "4b", 0.5, 0.5, 0.5], ["Br", "24e", 0.2588, 0, 0]], "relaxed_in": "r²SCAN+rVV10", "starting_structure": "a guess, made by putting other elements into another crystal's structure, with its cell estimated from like compounds, by learned potentials and a fit to DFT's volumes"}, "ground_state": {"method": "r²SCAN+rVV10", "program": "our DFT code", "energy_above_hull_meV_per_atom": 0, "magnetic_order": "none"}, "run_times": {"this_property": ["Our DFT code, r²SCAN+rVV10 single point with Bader charges (10 atoms, 5×5×5 k-mesh): 39 s on 4 vCPUs (Intel Xeon)."]}}